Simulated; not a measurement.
{"property": "nucleation of a metal on a surface: a small cluster, flat against heaped", "metal": "Al", "atoms": 3, "substrate": "Ta(110)", "series": ["Al clusters on Ta(110), by the number of atoms", "Clusters of 3 atoms on Ta(110), by the metal", "Clusters of 3 Al atoms, by the substrate"], "slab": "The slab was cut from the bulk crystal, and its lowest 48 atoms are held. Its cell has 96 atoms.", "method": "Plane-wave PAW DFT, with a dipole correction, a 3×3 k-mesh and 0.15 eV of Gaussian smearing, from which the energies are extrapolated to none. r²SCAN+rVV10 (cutoff 450 eV) chose the structures. RPBE (420 eV) and PBEsol (420 eV) relaxed those again wherever they give a value, with no wider search. Each of these has its own lattice constant. In the DFT code each final energy had a search for lower electronic states with collinear spins, which doesn't try every magnetic order. There is no spin–orbit, zero-point or thermal term, and no vibrations were calculated. The free atom is in each method's lowest state, which needn't be the real atom's.", "search": "The learned potentials PET-MAD-S v1.6.0 and PET-OMat-S v1.0.0 (with D3) relaxed 200 random, grown and altered starts, and any that split or came within 4.3 Å of its periodic image was dropped. r²SCAN+rVV10 at 450 eV on a 2×2 k-mesh shifted off Γ began to relax 8 of their low structures, and went on with 4, of which 2 had the full settings. A potential also chose some of the relaxations' steps, but every structure here ends on DFT's own forces (at most 0.06 eV/Å, or 0.08 in the other relaxed methods).", "definitions": "A cluster is heaped if an atom sits on top of others, or stands over 1.2 Å above one and clearly further from the slab, so an upright one counts. Any other is called flat, and can be tilted, puckered or even three-dimensional. Either may be a saddle. One under which a bond of the slab has parted counts apart, as reacted. Reactions, alloying and defects weren't searched for. But for their difference, the energies are of the lower of flat and heaped, and a positive binding is a gain.", "known_errors": "This method missed our own marks against measurements. In r²SCAN+rVV10, dimers' binding on metals had a median error of 47% (0.09 eV; always guessing the measured median gives 34%), too strong in 6 of 14, with the right sign in 10 of 11 changes over 0.1 eV. Lone atoms' binding, nearly all on metals, had a median error of 26% (0.53 eV; always guessing the measured median gives 15%), too strong in 21 of 26, with the right sign in 48 of 62 changes over 0.1 eV. Whether the flat cluster of six is the lower gave the observed wetting in 50 of 59 pairs, and wrongly said 'wets' in 9 and 'does not wet' in 0, while guessing that metals alone are wetted gets 50. No nitride, silica or passivated face was among these. A search of twice the effort from another seed, on 25 random pairs of this sort, ended over 0.1 eV lower for 8 of 129 structures and as much higher for 1 (by at most 1.2 eV, or 11% of that one's binding against free atoms). It found 6 forms that the first hadn't, and missed 3. With a denser mesh (and a metal one layer thicker) or a wider sheet, the binding per atom of 12 clusters of four against free atoms moved by at most 0.09 eV (2%). Heaped less flat moved by at most 0.11 eV (10% of its mean size), but for one case whose new search missed the lowest heap, by 2.0 eV.", "energies_eV": {"binding per atom, against lone adatoms": {"r²SCAN+rVV10": 0.24, "RPBE": 0.23, "PBEsol": 0.28}, "binding of the last atom, against a lone adatom": {"r²SCAN+rVV10": 0.38, "RPBE": 0.37, "PBEsol": 0.47}, "energy per atom over the bulk metal": {"r²SCAN+rVV10": -0.47, "RPBE": -0.37, "PBEsol": -0.35}, "binding per atom, against free atoms": {"r²SCAN+rVV10": 4.21, "RPBE": 3.53, "PBEsol": 4.16}}, "agreement_on_the_sign": {"binding per atom, against lone adatoms": "all 3 methods agree"}, "forms_not_found": {"heaped": "Of the heaped structures that r²SCAN+rVV10 followed, 1 became flat."}, "structures_in_r²SCAN+rVV10": {"surface_cell_ang": [[11.41, -8.07], [7.61, 10.76]], "flat": {"shape": "planar", "raised_atoms": 0, "distances_between_neighbours_ang": [2.61, 2.61, 2.91], "each_atom's_nearest_in_the_slab_ang": ["Ta 2.67, Ta 2.77, Ta 2.87", "Ta 2.72, Ta 2.72, Ta 2.94", "Ta 2.67, Ta 2.77, Ta 2.87"], "heights_over_the_clean_slab's_highest_atom_but_H_ang": [2.06, 2.1, 2.06], "largest_move_of_a_slab_atom_but_H_ang": 0.18, "bader_charge_e": 0.03, "atoms'_Hirshfeld_moments_muB": [0.0, 0.0, 0.0], "moment_of_the_cell_muB": 0.0, "work_function_eV": 4.74, "binding_within_the_cluster_lifted_off_and_frozen_eV": 4.04, "binding_of_that_frozen_cluster_to_the_slab_eV": 8.59, "distance_to_its_periodic_image_ang": 10.3, "atoms_from_its_middle_ang": ["Al 0.25 1.60 -0.01", "Al 1.18 -0.83 0.03", "Al -1.43 -0.77 -0.01"], "nearest_slab_atoms_ang": ["Ta -0.96 0.68 -2.21", "Ta 0.03 -2.23 -2.00", "Ta 2.12 0.71 -2.00", "Ta -2.82 -2.09 -2.02", "Ta 1.03 3.35 -2.02", "Ta 2.90 -2.05 -2.02", "Ta -3.75 0.60 -2.01", "Ta -1.81 3.34 -2.01"]}}, "lone_adatom": {"binding_against_the_free_atom_eV": {"r²SCAN+rVV10": 3.97, "RPBE": 3.3, "PBEsol": 3.89}, "in_r²SCAN+rVV10": {"each_atom's_nearest_in_the_slab_ang": ["Ta 2.61, Ta 2.61, Ta 2.94, Ta 2.94"], "heights_over_the_clean_slab's_highest_atom_but_H_ang": [1.88], "largest_move_of_a_slab_atom_but_H_ang": 0.15, "bader_charge_e": 0.15, "atoms'_Hirshfeld_moments_muB": [0.0], "moment_of_the_cell_muB": 0.0, "work_function_eV": 4.83}}, "free_atom's_unpaired_electrons": {"r²SCAN+rVV10": 1.0, "RPBE": 1.0, "PBEsol": 1.0}, "bulk_metal_cohesive_energy_eV": {"r²SCAN+rVV10": 3.74, "RPBE": 3.16, "PBEsol": 3.81}, "clean_slab_in_r²SCAN+rVV10": {"work_function_eV": 4.99}, "other_runs": "Those of the lone adatom, the clean slab and the other references are in this pair's record of two atoms, and each smaller cluster's in its own.", "run_times": ["search for a cluster's structures on the learned potential PET-MAD-S v1.6.0 (99 atoms): 231 s on 8 vCPUs (AMD EPYC).", "search for a cluster's structures on the learned potential PET-OMat-S v1.0.0 (99 atoms): 155 s on 8 vCPUs (AMD EPYC).", "r²SCAN+rVV10 points of a first look at a cluster (first steps chosen on PET-MAD-S v1.6.0, corrected to them), in the DFT code, 3 runs (99 atoms): 349 to 722 s each on 8 vCPUs (AMD EPYC, Intel Xeon).", "r²SCAN+rVV10 points of a first look at a cluster (first steps chosen on PET-OMat-S v1.0.0, corrected to them), in the DFT code, 5 runs (99 atoms): 349 to 721 s each on 8 vCPUs (AMD EPYC, Intel Xeon).", "relaxation of a cluster on the slab, with no result as it ran out of memory: 716 s on 8 vCPUs (AMD EPYC).", "r²SCAN+rVV10 points that relax a cluster (first steps chosen on PET-OMat-S v1.0.0, corrected to them), in the DFT code (99 atoms): 1,178 s on 16 vCPUs (Intel Xeon).", "r²SCAN+rVV10 points that relax a cluster, with the search for lower states (first steps chosen on PET-OMat-S v1.0.0, corrected to them), in the DFT code (99 atoms): 1,315 s on 32 vCPUs (Intel Xeon).", "r²SCAN+rVV10 points that relax a cluster, with the search for lower states (first steps chosen on PET-MAD-S v1.6.0, corrected to them), in the DFT code (99 atoms): 2,442 s on 32 vCPUs (AMD EPYC 9755).", "RPBE points that relax a cluster, with the search for lower states (first steps chosen on PET-OMat-S v1.0.0, corrected to them), in the DFT code (99 atoms): 373 s on 32 vCPUs (AMD EPYC).", "PBEsol points that relax a cluster, with the search for lower states (first steps chosen on PET-OMat-S v1.0.0, corrected to them), in the DFT code (99 atoms): 341 s on 32 vCPUs (Intel Xeon).", "r²SCAN+rVV10 single points of a cluster lifted off its slab, with the search for lower states, in the DFT code (3 atoms): 81 s on 8 vCPUs (AMD EPYC 9755)."]}